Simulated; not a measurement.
{"property": "wetting of a surface by a metal: the energies of its first pseudomorphic layers", "metal": "Al", "substrate": "Ru(0001)", "series": ["Whole layers on Ru(0001), by the metal", "Whole layers of Al, by the substrate"], "slab": "The slab was cut from the bulk crystal, and its lowest 2 atoms are held. Its cell has 8 atoms.", "method": "Plane-wave PAW DFT, with a dipole correction, a 18×18 k-mesh and 0.15 eV of Gaussian smearing, from which the energies are extrapolated to none. r²SCAN+rVV10 (cutoff 450 eV) chose the structures. PBEsol (420 eV), rev-vdW-DF2 (420 eV) and RPBE (420 eV) relaxed those again wherever they give a value, with no wider search. Each of these has its own lattice constant, with r²SCAN+rVV10's c/a. In the DFT code each final energy had a search for lower electronic states with collinear spins, which doesn't try every magnetic order. There is no spin–orbit, zero-point or thermal term, and no vibrations were calculated. The free atom is in each method's lowest state, which needn't be the real atom's.", "search": "Each layer has one atom in the face's smallest cell. It was relaxed from each deep hollow of the best stack so far. The stacks of two and three were also built whole on the clean slab, with each layer in either of its two deepest places, and relaxed. Each method then relaxed the best again from a shifted start with no symmetry, while the other places may be saddles. The buried layer began as the first, with its atom and the substrate's top one swapped. The face's smallest cell allows nothing with a longer period, such as a slightly denser or looser layer, a dislocation, a ripple, or an alloy or antiferromagnetic order within a layer, any of which could lie lower. The clean face is unreconstructed too, which favours wetting where the real one reconstructs.", "definitions": "A layer's energy is the best stack's with it less the best without it, for each atom, over the unstrained bulk metal. If the first is negative, a whole layer is lower than large islands on this bare surface, so the metal wets it in equilibrium. If it's positive, this pseudomorphic layer alone doesn't wet.", "known_errors": "This method missed our own mark against measurements. In r²SCAN+rVV10 the first layer's sign gave the observed growth in 29 of 35 pairs, and wrongly said 'wets' in 1 and 'does not wet' in 5, while guessing that metals alone are wetted gets 29. Most of the latter misses are cobalt's. Real growth needn't be in equilibrium, and no nitride or carbide was among those pairs. On twelve of their own faces, metals' layers, which should be zero, were within 0.04 eV of it (about 1% of their cohesive energies). The smallest cell can hold a layer that isn't stable. ", "layers'_energies_over_the_bulk_metal_eV": {"layer 1": {"r²SCAN+rVV10": -1.03, "PBEsol": -0.97, "rev-vdW-DF2": -0.96, "RPBE": -0.85}, "layer 2": {"r²SCAN+rVV10": -0.18, "PBEsol": -0.15, "rev-vdW-DF2": -0.17, "RPBE": -0.17}, "layer 3": {"r²SCAN+rVV10": 0.17, "PBEsol": 0.16, "rev-vdW-DF2": 0.14, "RPBE": 0.15}}, "agreement_on_the_sign": {"layer 1": "all 4 methods agree", "layer 2": "all 4 methods agree", "layer 3": "all 4 methods agree"}, "first_layer's_change_of_the_surface_energy_J_per_m2": {"r²SCAN+rVV10": -2.62, "PBEsol": -2.48, "rev-vdW-DF2": -2.42, "RPBE": -2.1}, "first_layer's_binding_against_free_atoms_eV": {"r²SCAN+rVV10": 4.77, "PBEsol": 4.78, "rev-vdW-DF2": 4.31, "RPBE": 4.01}, "first_layer_buried_under_the_substrate's_top_layer_over_lying_on_it_eV": {"r²SCAN+rVV10": 0.17, "PBEsol": 0.21, "rev-vdW-DF2": 0.19, "RPBE": 0.06}, "free_atom's_unpaired_electrons": {"r²SCAN+rVV10": 1.0, "PBEsol": 1.0, "rev-vdW-DF2": 1.0, "RPBE": 1.0}, "bulk_metal_cohesive_energy_eV": {"r²SCAN+rVV10": 3.74, "PBEsol": 3.81, "rev-vdW-DF2": 3.35, "RPBE": 3.16}, "in_r²SCAN+rVV10": {"surface_cell_ang": [[2.697, 0.0], [1.348, 2.335]], "bulk_metal": "fcc, with a = 3.990 Å", "principal_strains_of_the_layers_percent": {"against its own fcc (111)": [-4.4, -4.4]}, "clean_slab": {"work_function_eV": 5.11}, "with 1 layer": {"neighbours_beneath_from_the_first_layer_up": ["3 Ru at 2.63 Å, and straight above Ru at a depth of 4.24 Å"], "top_layer's_other_places_over_this_one_eV": {"3 Ru at 2.63 Å": 0.06}, "Hirshfeld_moments_from_the_first_layer_up_muB": [0.0], "work_function_eV": 4.41, "atoms_ang": ["Ru 0.000 0.000 2.000", "Ru 2.697 1.557 4.127", "Ru 0.000 0.001 6.242", "Ru 2.697 1.559 8.382", "Ru 0.000 0.003 10.509", "Ru 2.697 1.560 12.645", "Ru 0.000 0.004 14.747", "Ru 2.697 1.561 16.868", "Al 4.045 2.340 18.984"]}, "with 2 layers": {"neighbours_beneath_from_the_first_layer_up": ["3 Ru at 2.59 Å, and straight above Ru at a depth of 4.18 Å", "3 Al at 2.83 Å"], "top_layer's_other_places_over_this_one_eV": {"3 Al at 2.85 Å, and straight above Ru at a depth of 4.45 Å": 0.13}, "bader_charges_from_the_first_layer_up_e": [1.19, -0.07], "Hirshfeld_moments_from_the_first_layer_up_muB": [0.0, 0.0], "work_function_eV": 3.89, "atoms_ang": ["Ru 0.000 0.000 2.000", "Ru 2.697 1.557 4.127", "Ru 0.000 0.004 6.241", "Ru 2.697 1.566 8.380", "Ru 0.000 0.013 10.509", "Ru 2.697 1.573 12.644", "Ru 0.000 0.018 14.754", "Ru 2.697 1.577 16.859", "Al 4.045 2.356 18.931", "Al 5.393 3.135 21.296"]}, "with 3 layers": {"neighbours_beneath_from_the_first_layer_up": ["3 Ru at 2.59 Å, and straight above Ru at a depth of 4.18 Å", "3 Al at 2.82 Å", "3 Al at 2.85 Å, and straight above Ru at a depth of 6.82 Å"], "top_layer's_other_places_over_this_one_eV": {"3 Al at 2.88 Å, and straight above Al at a depth of 4.79 Å": 0.02}, "Hirshfeld_moments_from_the_first_layer_up_muB": [0.0, 0.0, 0.0], "work_function_eV": 4.05, "atoms_ang": ["Ru 0.000 0.000 2.000", "Ru 2.697 1.557 4.127", "Ru 0.000 0.000 6.240", "Ru 2.697 1.557 8.379", "Ru 0.000 0.000 10.509", "Ru 2.697 1.557 12.641", "Ru 0.000 0.000 14.753", "Ru 2.697 1.557 16.861", "Al 4.045 2.336 18.932", "Al 5.393 3.116 21.287", "Al 6.742 3.894 23.678"]}, "with the buried layer": {"top_atoms_ang": ["Ru 2.697 1.556 12.620", "Ru 0.000 -0.002 14.729", "Al 2.697 1.555 16.839", "Ru 5.393 3.112 18.881"]}}, "run_times": ["r²SCAN+rVV10 relaxation of a bulk metal in the DFT code, 2 runs (1 to 2 atoms): 7 to 12 s each on 8 vCPUs (AMD EPYC).", "r²SCAN+rVV10 relaxation of a clean slab (8 atoms): 75 s on 16 vCPUs (AMD EPYC).", "r²SCAN+rVV10 relaxation of whole layers, with the search for lower states, in the DFT code, 20 runs (9 to 11 atoms): 113 to 660 s each on 8 vCPUs (AMD EPYC, AMD EPYC 9755, Intel Xeon).", "r²SCAN+rVV10 relaxation of whole layers from a shifted start, with no symmetry, in the DFT code, 8 runs (9 to 11 atoms): 37 to 117 s each on 8 vCPUs (AMD EPYC, Intel Xeon).", "PBEsol relaxation of a bulk metal in the DFT code, 2 runs (1 to 2 atoms): 5 to 8 s each on 8 vCPUs (AMD EPYC).", "PBEsol relaxation of a clean slab (8 atoms): 5 s on 16 vCPUs (AMD EPYC).", "PBEsol relaxation of whole layers, with the search for lower states, in the DFT code, 4 runs (9 to 11 atoms): 69 to 85 s each on 8 vCPUs (AMD EPYC).", "PBEsol relaxation of whole layers from a shifted start, with no symmetry, in the DFT code, 4 runs (9 to 11 atoms): 25 to 36 s each on 8 vCPUs (AMD EPYC).", "rev-vdW-DF2 relaxation of a bulk metal in the DFT code, 2 runs (1 to 2 atoms): 6 to 9 s each on 8 vCPUs (AMD EPYC).", "rev-vdW-DF2 relaxation of a clean slab (8 atoms): 6 s on 16 vCPUs (AMD EPYC).", "rev-vdW-DF2 relaxation of whole layers, with the search for lower states, in the DFT code, 4 runs (9 to 11 atoms): 83 to 118 s each on 8 vCPUs (AMD EPYC).", "rev-vdW-DF2 relaxation of whole layers from a shifted start, with no symmetry, in the DFT code, 4 runs (9 to 11 atoms): 33 to 48 s each on 8 vCPUs (AMD EPYC).", "RPBE relaxation of a bulk metal in the DFT code, 2 runs (1 to 2 atoms): 6 to 8 s each on 8 vCPUs (AMD EPYC).", "RPBE relaxation of a clean slab (8 atoms): 5 s on 16 vCPUs (AMD EPYC).", "RPBE relaxation of whole layers, with the search for lower states, in the DFT code, 4 runs (9 to 11 atoms): 50 to 92 s each on 8 vCPUs (AMD EPYC).", "RPBE relaxation of whole layers from a shifted start, with no symmetry, in the DFT code, 4 runs (9 to 11 atoms): 28 to 50 s each on 8 vCPUs (AMD EPYC).", "r²SCAN+rVV10 single point of a clean slab, with the search for lower states, in the DFT code (8 atoms): 68 s on 16 vCPUs (AMD EPYC).", "r²SCAN+rVV10 states of a free atom in the DFT code (1 atoms): 222 s on 8 vCPUs (AMD EPYC).", "PBEsol single point of a clean slab, with the search for lower states, in the DFT code (8 atoms): 31 s on 16 vCPUs (AMD EPYC).", "PBEsol states of a free atom in the DFT code (1 atoms): 65 s on 8 vCPUs (AMD EPYC).", "rev-vdW-DF2 single point of a clean slab, with the search for lower states, in the DFT code (8 atoms): 32 s on 16 vCPUs (AMD EPYC).", "rev-vdW-DF2 states of a free atom in the DFT code (1 atoms): 147 s on 8 vCPUs (AMD EPYC).", "RPBE single point of a clean slab, with the search for lower states, in the DFT code (8 atoms): 35 s on 16 vCPUs (AMD EPYC).", "RPBE states of a free atom in the DFT code (1 atoms): 41 s on 8 vCPUs (AMD EPYC)."]}